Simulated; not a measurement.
{"title": "The binding of Ti–N pairs in CuAl₂", "host": {"structure": "the θ phase", "space_group": "I4/mcm (140)", "sites_in_the_supercell": 96, "its_shortest_side_Å": 12.0}, "method": "Plane-wave PAW DFT in VASP 6.6.1, at 0 K and with no zero-point energy, in one periodic supercell of the ideal crystal. The learned potential PET-MAD proposed starts, and r²SCAN relaxed them. PBEsol and RPBE are single points on those structures, scaled to each one's own volume, and might themselves prefer others. All three share r²SCAN's corrections for a denser k-mesh and for elastic images. Relaxations were at a fixed lattice, at 420 eV on a 2×2×2 shifted mesh. The pairs' began shaken, and any symmetry that they nearly ended with was then made exact. The guests' values are from final single points at 500 eV, on a 4×4×4 shifted mesh, with Gaussian smearing of 0.2 eV extrapolated to none. The denser mesh is 6×6×6 shifted, with r²SCAN's density held, so VASP warns of its stress and forces, which aren't used. The ratios of the host's axes are r²SCAN's in our DFT code, another code. The potential relaxed 36 placings of the pair, and r²SCAN 4 of those: the nearest few, and the potential's lowest. So a lower form, or a bound one further apart, can have been missed. Sites are compared without the correction for images, in the limit where the host is rich in Al, and another composition can favour another site. Alone, Ti was first relaxed without spin, and then given a starting moment in the final point. No lone moment over 0.15 μB lasted, and the pairs ran without spin. A run with spin began with a few cycles of PBEsol+U, which aren't meant to converge, so that its moments started full. No value has a U.", "definitions": "A binding energy is the total energy of the two lone guests' cells, less that of the pair's cell and the perfect one, so it's positive where they attract. It's corrected for each cell's elastic energy with its periodic images, by point dipoles in an anisotropic continuum, from r²SCAN's stresses and stiffness in all three methods. Each guest is on the site that r²SCAN found lowest for it alone, of those listed as tried, and may shift in a pair. Only the lowest place of each sort is given, and another, such as a second kind of void, can lie within 0.03 eV. The host lacks only the atoms that the guests replace. No further vacancy, antisite or third guest takes part, and nothing precipitates, though any of those may lie far lower. Spins are collinear, with no spin–orbit coupling. A relaxation volume is that by which the free crystal would swell, and a moment is that in the atom's own sphere. A guest's neighbours are the host's atoms up to 0.35 Å beyond its nearest. A lone guest's offset of under 0.1 Å from its site may only be left from a shaken start.", "lab_check": "Pairs in compounds haven't been checked against measurements.", "known_errors": "The cell's size is probably the largest error. Going from 108 to 256 atoms moved r²SCAN's binding energy of the closest pair by 0.004 eV (2%) for Al–Al in Cu and 0.005 (10%) for Cu–Cu in Al, but by 0.08 (48%) for Ti–O in Al, whose greatest fell by 0.06 (60%). So one of under about 0.1 eV may be the cell's, even where the methods agree. Relaxing at the coarser settings can leave 0.02 eV, which is 20% of a weak binding of 0.1 eV. In five cases, denser meshes moved r²SCAN's by up to 0.024 eV (at most 14% of a case's largest), and the other two methods', with the shared correction, by up to 0.04 (at most 42%). In two, a higher cutoff with harder datasets moved them by up to 0.008 eV (5%). Those tests moved a lone guest's relaxation volume by up to 1.3 Å³ (20%). A harder search with the same potential, from another seed, found no lower pair in 6 of 6 cases. All these tests were in Al or Cu, but for one of the self-consistent mesh in Mo. Halving the smearing moves a binding energy by 0.005 eV on average (5% of a weak one), and by up to 0.025. No second code has repeated these values.", "host's_volume_per_atom_Å³": {"r²SCAN": 14.35, "PBEsol": 14.46, "RPBE": 15.27}, "lone_guests_in_r²SCAN": {"Ti": {"site": "in place of Al", "other_sites_tried_eV_above_it": {"in place of Cu": 1.25}, "neighbours_Å": "4 Cu at 2.67, 1 Al at 2.69, 2 Al at 2.90, 4 Al at 2.97", "off_its_site_Å": 0.18, "Bader_charge": 1.12, "moment_μB": 0.14, "relaxation_volume_Å³": 0.8, "principal_elastic_dipoles_eV": [-2.2, 1.4, 2.4]}, "N": {"site": "between the sites", "other_sites_tried_eV_above_it": {"between the sites, 3.0 Å from a vacancy of Al": 1.09, "between the sites, 2.8 Å from a vacancy of Cu": 0.42}, "neighbours_Å": "4 Al at 1.89", "Bader_charge": -2.41, "relaxation_volume_Å³": 6.1, "principal_elastic_dipoles_eV": [0.7, 6.4, 6.4]}}, "pairs": [{"distance_Å": 1.92, "binding_energy_eV": {"r²SCAN": -0.001, "PBEsol": 0.099, "RPBE": 0.093}, "of_which_the_corrections_eV": {"for_images": -0.003, "to_the_densest_mesh": 0.069}, "r²SCAN": {"shared_neighbours": 1, "change_in_relaxation_volume_Å³": 1.4, "host's_largest_move_Å": 0.2, "Ti": {"neighbours_Å": "2 Cu at 2.62, 2 Cu at 2.65, 1 Al at 2.85, 1 Al at 2.87, 1 Al at 2.93", "off_its_site_Å": 0.05, "Bader_charge": 1.42}, "N": {"neighbours_Å": "2 Al at 1.88, 1 Al at 1.91", "Bader_charge": -2.21}}}, {"distance_Å": 3.74, "binding_energy_eV": {"r²SCAN": 0.015, "PBEsol": -0.037, "RPBE": 0.031}, "of_which_the_corrections_eV": {"for_images": -0.007, "to_the_densest_mesh": 0.018}, "r²SCAN": {"shared_neighbours": 1, "change_in_relaxation_volume_Å³": 1.8, "host's_largest_move_Å": 0.62, "Ti": {"neighbours_Å": "1 Al at 2.65, 2 Cu at 2.81, 2 Al at 2.85, 2 Al at 2.88, 2 Cu at 2.88, 1 Al at 2.94", "off_its_site_Å": 0.66, "Bader_charge": 1.09}, "N": {"neighbours_Å": "2 Al at 1.88, 2 Al at 1.89", "Bader_charge": -2.42}}}, {"distance_Å": 3.99, "binding_energy_eV": {"r²SCAN": -0.291, "PBEsol": -0.245, "RPBE": -0.239}, "of_which_the_corrections_eV": {"for_images": -0.006, "to_the_densest_mesh": 0.045}, "r²SCAN": {"shared_neighbours": 0, "change_in_relaxation_volume_Å³": 0.5, "host's_largest_move_Å": 0.17, "Ti": {"neighbours_Å": "2 Cu at 2.61, 2 Cu at 2.65, 1 Al at 2.70, 1 Al at 2.80, 2 Al at 2.92, 1 Al at 2.94", "off_its_site_Å": 0.13, "Bader_charge": 1.1}, "N": {"neighbours_Å": "1 Al at 1.87, 1 Al at 1.88, 2 Al at 1.90", "Bader_charge": -2.42}}}, {"distance_Å": 4.54, "binding_energy_eV": {"r²SCAN": 0.075, "PBEsol": 0.085, "RPBE": 0.074}, "of_which_the_corrections_eV": {"for_images": -0.008, "to_the_densest_mesh": 0.027}, "r²SCAN": {"shared_neighbours": 0, "change_in_relaxation_volume_Å³": 0.0, "host's_largest_move_Å": 0.17, "Ti": {"neighbours_Å": "1 Cu at 2.63, 2 Cu at 2.66, 1 Cu at 2.69, 1 Al at 2.70, 1 Al at 2.89, 1 Al at 2.90, 1 Al at 2.93, 1 Al at 2.98", "off_its_site_Å": 0.17, "Bader_charge": 1.14}, "N": {"neighbours_Å": "4 Al at 1.89", "Bader_charge": -2.41}}}], "greatest_binding_energy_of_these_eV": {"r²SCAN": 0.075, "PBEsol": 0.099, "RPBE": 0.093}, "the_methods'_agreement": {"the_closest_form": "is within 0.02 eV of no binding in r²SCAN; attracts in PBEsol and RPBE", "each_method's_lowest_form": "attracts in r²SCAN, PBEsol and RPBE", "methods_that_prefer_another_form_than_r²SCAN's_by_over_0.02_eV": "none"}, "pairing_constant": {"about": "The number of pairs over the product of the lone guests' numbers, all three counted per host atom, in a dilute solution at equilibrium. It's summed over the listed forms that bind, each by its number of orientations, and has no vibrational or magnetic entropy, so it's good only to an order of magnitude at best. It's less sure where a lone guest rattles on its site, as F does in Cu, whose 24 orientations could as well count as one. The guests may not move fast enough to reach it.", "log10_at_100_°C": {"r²SCAN": 2.1, "PBEsol": 2.5, "RPBE": 2.4}, "log10_at_400_°C": {"r²SCAN": 1.7, "PBEsol": 1.9, "RPBE": 1.9}}, "atoms_near_r²SCAN's_lowest_pair_Å": "Ti 0.00 0.00 0.00; N -3.82 2.15 -1.16; Al -2.77 1.09 0.00; Al -4.90 1.10 -2.31; Al -4.90 3.21 -0.03; Al -2.79 3.23 -2.34; Cu -0.78 2.21 -1.19; Cu 2.21 -0.88 -1.19; Cu 2.19 -0.87 1.24; Cu -0.89 2.22 1.22; Al -1.92 -1.90 0.03; Al 1.20 1.16 -2.36; Al 1.17 1.19 2.38; Al -1.68 0.06 -2.40; Al 0.18 -1.80 -2.36; Al 0.13 -1.76 2.41; Al -1.76 0.13 2.42; Cu -3.88 -0.94 -1.17; Cu -3.84 5.25 -1.17; Al 1.21 -2.86 0.04; Cu -6.96 2.15 -1.17; Al 3.03 1.15 0.04; Al -1.72 4.33 0.07; Al -5.98 0.03 0.07; Al -5.97 4.30 -2.42; Al 1.19 3.10 0.05", "doubts": ["Some of these results are doubtful; see the notes after them."], "notes_on_the_results": {"doubts": ["At 1.92 Å, the correction to the densest mesh is over half the size of r²SCAN's binding energy, and a denser one could change it again. The methods share that correction, so their agreement doesn't test it."]}, "run_times": ["a reference's energy against its size, by r²SCAN in VASP, 3 runs (4 to 6 atoms): 88 to 1,612 s each on 32 vCPUs (AMD EPYC).", "a reference's energy against its size, by PBEsol in VASP (6 atoms): 805 s on 32 vCPUs (AMD EPYC).", "a reference's energy against its size, by RPBE in VASP (6 atoms): 822 s on 32 vCPUs (AMD EPYC).", "a relaxation by r²SCAN at the quick settings, in VASP, 15 runs (96 to 97 atoms): 474 to 6,033 s each on 32 vCPUs (AMD EPYC, Intel Xeon).", "the strained host, for its stiffness, by r²SCAN in VASP, 6 runs (6 atoms): 891 to 1,284 s each on 32 vCPUs (AMD EPYC).", "tests of the perfect cell for a distortion and a moment, by r²SCAN in VASP (96 atoms): 3,405 s on 32 vCPUs (Intel Xeon).", "a single point by r²SCAN at the final settings, and on a denser mesh with its density held, in VASP, 10 runs (96 to 97 atoms): 1,790 to 17,360 s each on 32 vCPUs (AMD EPYC, Intel Xeon).", "a search with the learned potential PET-MAD, 9 runs: 33 to 240 s each on 8 vCPUs (AMD EPYC, Intel Xeon).", "a single point by PBEsol at the final settings, in VASP, 7 runs (96 to 97 atoms): 481 to 3,941 s each on 32 vCPUs (AMD EPYC, Intel Xeon).", "a single point by RPBE at the final settings, in VASP, 7 runs (96 to 97 atoms): 765 to 4,062 s each on 32 vCPUs (AMD EPYC)."]}